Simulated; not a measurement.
{"property": "wetting of a surface by a metal: the energies of its first pseudomorphic layers", "metal": "W", "substrate": "Mg(0001)", "series": ["Whole layers on Mg(0001), by the metal", "Whole layers of W, by the substrate"], "slab": "The slab was cut from the bulk crystal, and its lowest 2 atoms are held. Its cell has 8 atoms.", "method": "Plane-wave PAW DFT in our DFT code, with a dipole correction, a 15×15 k-mesh and 0.15 eV of Gaussian smearing, from which the energies are extrapolated to none. r²SCAN+rVV10 (cutoff 450 eV) chose the structures. PBEsol (420 eV), rev-vdW-DF2 (420 eV) and RPBE (420 eV) relaxed those again wherever they give a value, with no wider search. Each of these has its own lattice constant, with r²SCAN+rVV10's c/a. r²SCAN+rVV10 in VASP (600 eV) gives single points on r²SCAN+rVV10's structures, for which two starts of the spins were tried. In our DFT code each final energy had a search for lower electronic states with collinear spins, which doesn't try every magnetic order. There is no spin–orbit, zero-point or thermal term, and no vibrations were calculated. The free atom is in each method's lowest state, which needn't be the real atom's.", "search": "Each layer has one atom in the face's smallest cell. It was relaxed from each deep hollow of the best stack so far. Each method then relaxed the best again from a shifted start with no symmetry, while the other places may be saddles. The buried layer began as the first, with its atom and the substrate's top one swapped. The face's smallest cell allows nothing with a longer period, such as a slightly denser or looser layer, a dislocation, a ripple, or an alloy or antiferromagnetic order within a layer, any of which could lie lower. The clean face is unreconstructed too, which favours wetting where the real one reconstructs.", "definitions": "A layer's energy is the best stack's with it less the best without it, for each atom, over the unstrained bulk metal. If the first is negative, a whole layer is lower than large islands on this bare surface, so the metal wets it in equilibrium. If it's positive, this pseudomorphic layer alone doesn't wet.", "known_errors": "This method missed our own mark against measurements. In r²SCAN+rVV10 the first layer's sign gave the observed growth in 29 of 35 pairs, and wrongly said 'wets' in 1 and 'does not wet' in 5, while guessing that metals alone are wetted gets 29. Most of the latter misses are cobalt's. Real growth needn't be in equilibrium, and no nitride or carbide was among those pairs. On twelve of their own faces, metals' layers, which should be zero, were within 0.04 eV of it (about 1% of their cohesive energies). The smallest cell can hold a layer that isn't stable. Growing a stack layer by layer can miss a lower one. ", "layers'_energies_over_the_bulk_metal_eV": {"layer 1": {"r²SCAN+rVV10": 3.34, "PBEsol": 3.2, "rev-vdW-DF2": 3.08, "RPBE": 3.01}, "layer 2": {"r²SCAN+rVV10": -0.5, "PBEsol": -0.55, "rev-vdW-DF2": -0.52, "RPBE": -0.6}, "layer 3": {"r²SCAN+rVV10": 1.24, "PBEsol": 1.12, "rev-vdW-DF2": 1.07, "RPBE": 1.17}}, "agreement_on_the_sign": {"layer 1": "all 4 methods agree", "layer 2": "all 4 methods agree", "layer 3": "all 4 methods agree"}, "first_layer's_change_of_the_surface_energy_J_per_m2": {"r²SCAN+rVV10": 6.13, "PBEsol": 5.87, "rev-vdW-DF2": 5.6, "RPBE": 5.33}, "first_layer's_binding_against_free_atoms_eV": {"r²SCAN+rVV10": 5.01, "PBEsol": 5.94, "rev-vdW-DF2": 5.66, "RPBE": 4.65, "r²SCAN+rVV10 in VASP": 5.03}, "first_layer_buried_under_the_substrate's_top_layer_over_lying_on_it_eV": {"r²SCAN+rVV10": -1.19, "PBEsol": -1.13, "rev-vdW-DF2": -1.09, "RPBE": -1.01, "r²SCAN+rVV10 in VASP": -1.19}, "free_atom's_unpaired_electrons": {"r²SCAN+rVV10": 6.0, "PBEsol": 6.0, "rev-vdW-DF2": 6.0, "RPBE": 6.0, "r²SCAN+rVV10 in VASP": 6.0}, "bulk_metal_cohesive_energy_eV": {"r²SCAN+rVV10": 8.35, "PBEsol": 9.14, "rev-vdW-DF2": 8.73, "RPBE": 7.65}, "in_r²SCAN+rVV10": {"surface_cell_ang": [[3.177, 0.0], [1.588, 2.751]], "bulk_metal": "bcc, with a = 3.162 Å", "principal_strains_of_the_layers_percent": {"against its own bcc (110)": [23.1, 0.5], "against fcc (111) at the same volume per atom": [12.8, 12.8]}, "clean_slab": {"work_function_eV": 3.81}, "with 1 layer": {"neighbours_beneath_from_the_first_layer_up": ["3 Mg at 2.87 Å, and straight above Mg at a depth of 4.84 Å"], "top_layer's_other_places_over_this_one_eV": {"3 Mg at 2.89 Å": 0.04}, "Hirshfeld_moments_from_the_first_layer_up_muB": [0.64], "top_layer's_d_band_centre_within_-10_to_8_eV_of_the_Fermi_level_eV": 0.17, "work_function_eV": 5.13, "atoms_ang": ["Mg 0.000 0.000 2.000", "Mg 3.177 1.834 4.570", "Mg 0.000 0.000 7.128", "Mg 3.177 1.834 9.680", "Mg 0.000 0.000 12.232", "Mg 3.177 1.834 14.782", "Mg 0.000 0.000 17.346", "Mg 3.177 1.834 19.970", "W 4.765 2.751 22.183"]}, "with 2 layers": {"neighbours_beneath_from_the_first_layer_up": ["2 Mg at 3.04 Å and 1 Mg at 3.05 Å, and straight above Mg at a depth of 5.00 Å", "3 W at 2.49 Å"], "top_layer's_other_places_over_this_one_eV": {"3 W at 2.48 Å, and straight above Mg at a depth of 4.12 Å": 0.02}, "Hirshfeld_moments_from_the_first_layer_up_muB": [0.0, 0.0], "top_layer's_d_band_centre_within_-10_to_8_eV_of_the_Fermi_level_eV": 0.19, "work_function_eV": 4.0, "atoms_ang": ["Mg 0.000 0.000 2.000", "Mg 3.177 1.834 4.570", "Mg 0.000 0.004 7.133", "Mg 3.177 1.842 9.690", "Mg 0.000 0.011 12.252", "Mg 3.177 1.846 14.805", "Mg 0.000 0.010 17.363", "Mg 3.177 1.838 19.934", "W 4.765 2.751 22.364", "W 6.354 3.668 24.044"]}, "with 3 layers": {"neighbours_beneath_from_the_first_layer_up": ["3 Mg at 2.91 Å, and straight above Mg at a depth of 4.84 Å", "3 W at 2.70 Å", "3 W at 2.60 Å, and straight above Mg at a depth of 6.08 Å"], "top_layer's_other_places_over_this_one_eV": {"3 W at 2.56 Å, and straight above W at a depth of 3.72 Å": 0.23}, "Hirshfeld_moments_from_the_first_layer_up_muB": [0.0, 0.0, 0.0], "top_layer's_d_band_centre_within_-10_to_8_eV_of_the_Fermi_level_eV": 0.29, "work_function_eV": 4.69, "atoms_ang": ["Mg 0.000 0.000 2.000", "Mg 3.177 1.834 4.570", "Mg 0.000 -0.001 7.130", "Mg 3.177 1.832 9.683", "Mg 0.000 -0.003 12.238", "Mg 3.177 1.830 14.788", "Mg 0.000 -0.005 17.347", "Mg 3.177 1.828 19.933", "W 4.765 2.745 22.189", "W 6.354 3.662 24.172", "W 7.942 4.579 26.010"]}, "with the buried layer": {"top_atoms_ang": ["Mg 3.177 1.836 14.796", "Mg 0.000 0.003 17.394", "W 3.177 1.838 19.650", "Mg 6.354 3.672 21.868"]}}, "run_times": ["r²SCAN+rVV10 relaxation of a bulk metal in our DFT code, 2 runs (1 to 2 atoms): 9 to 15 s each on 8 vCPUs (AMD EPYC).", "r²SCAN+rVV10 relaxation of a clean slab in our DFT code (8 atoms): 35 s on 16 vCPUs (AMD EPYC).", "r²SCAN+rVV10 relaxation of whole layers, with the search for lower states, in our DFT code, 8 runs (9 to 11 atoms): 91 to 363 s each on 8 vCPUs (AMD EPYC).", "r²SCAN+rVV10 relaxation of whole layers from a shifted start, with no symmetry, in our DFT code, 4 runs (9 to 11 atoms): 64 to 85 s each on 8 vCPUs (AMD EPYC).", "PBEsol relaxation of a bulk metal in our DFT code, 2 runs (1 to 2 atoms): 7 to 8 s each on 8 vCPUs (AMD EPYC).", "PBEsol relaxation of a clean slab in our DFT code (8 atoms): 5 s on 16 vCPUs (AMD EPYC).", "PBEsol relaxation of whole layers, with the search for lower states, in our DFT code, 4 runs (9 to 11 atoms): 32 to 71 s each on 8 vCPUs (AMD EPYC).", "PBEsol relaxation of whole layers from a shifted start, with no symmetry, in our DFT code, 4 runs (9 to 11 atoms): 30 to 103 s each on 8 vCPUs (AMD EPYC).", "rev-vdW-DF2 relaxation of a bulk metal in our DFT code, 2 runs (1 to 2 atoms): 12 to 13 s each on 8 vCPUs (AMD EPYC).", "rev-vdW-DF2 relaxation of a clean slab in our DFT code (8 atoms): 8 s on 16 vCPUs (AMD EPYC).", "rev-vdW-DF2 relaxation of whole layers, with the search for lower states, in our DFT code, 4 runs (9 to 11 atoms): 56 to 62 s each on 8 vCPUs (AMD EPYC).", "rev-vdW-DF2 relaxation of whole layers from a shifted start, with no symmetry, in our DFT code, 4 runs (9 to 11 atoms): 27 to 66 s each on 8 vCPUs (AMD EPYC).", "RPBE relaxation of a bulk metal in our DFT code, 2 runs (1 to 2 atoms): 7 s each on 8 vCPUs (AMD EPYC).", "RPBE relaxation of a clean slab in our DFT code (8 atoms): 5 s on 16 vCPUs (AMD EPYC).", "RPBE relaxation of whole layers, with the search for lower states, in our DFT code, 4 runs (9 to 11 atoms): 82 to 152 s each on 8 vCPUs (AMD EPYC).", "RPBE relaxation of whole layers from a shifted start, with no symmetry, in our DFT code, 4 runs (9 to 11 atoms): 25 to 89 s each on 8 vCPUs (AMD EPYC).", "r²SCAN+rVV10 single point of a clean slab, with the search for lower states, in our DFT code (8 atoms): 29 s on 16 vCPUs (AMD EPYC).", "r²SCAN+rVV10 states of a free atom in our DFT code (1 atoms): 31 s on 8 vCPUs (AMD EPYC).", "PBEsol single point of a clean slab, with the search for lower states, in our DFT code (8 atoms): 26 s on 16 vCPUs (AMD EPYC).", "PBEsol states of a free atom in our DFT code (1 atoms): 13 s on 8 vCPUs (AMD EPYC).", "rev-vdW-DF2 single point of a clean slab, with the search for lower states, in our DFT code (8 atoms): 26 s on 16 vCPUs (AMD EPYC).", "rev-vdW-DF2 states of a free atom in our DFT code (1 atoms): 30 s on 8 vCPUs (AMD EPYC).", "RPBE single point of a clean slab, with the search for lower states, in our DFT code (8 atoms): 23 s on 16 vCPUs (AMD EPYC).", "RPBE states of a free atom in our DFT code (1 atoms): 13 s on 8 vCPUs (AMD EPYC)."]}